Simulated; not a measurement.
{"formula": "Ca3AgGa3Si2", "space_group": "P-62m", "property": "Bader charges", "method": {"name": "r²SCAN, with Bader's analysis of the density", "program": "our DFT code", "known_error": "In our tests on over 100 crystals, our DFT code's and VASP's mean charges of an element differed by 0.01 e in the median, and by about 0.3 e at most, in perchlorates, where our DFT code's match a calculation with all the electrons."}, "notes": ["A Bader charge is not an oxidation state: in a salt it's usually smaller, and in an alloy it also counts how the atoms share the space.", "Our own script averages the atoms' charges, and gives any maximum of the density on a bond between two like atoms of a non-metal or metalloid to those atoms.", "Electrons between the atoms, as in an electride, count as an atom's unless the density has a maximum there."], "values": {"mean_charges_e": {"Ca": 1.34, "Ag": -0.83, "Ga": -0.2, "Si": -1.3}, "mean_basin_volumes_Å3": {"Ca": 13.7, "Ag": 24.1, "Ga": 21.0, "Si": 28.1}}, "structure": {"cell": {"a": 6.948, "c": 4.41}, "sites": [["Ca", "3f", 0.4252, 0, 0], ["Ag", "1a", 0, 0, 0], ["Ga", "3g", 0.7509, 0, 0.5], ["Si", "2d", "1/3", "2/3", 0.5]], "relaxed_in": "r²SCAN", "starting_structure": "a guess, made by putting other elements into a known structure and scaling its cell"}, "ground_state": {"method": "r²SCAN", "program": "our DFT code", "energy_above_hull_meV_per_atom": 78, "magnetic_order": "none"}, "run_times": {"this_property": ["Our DFT code, r²SCAN single point with Bader charges (9 atoms, 539 k-points): 24 s on 4 vCPUs (AMD EPYC)."]}}